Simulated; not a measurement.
{"series": "Ordered monolayers: R = 12,12,12-trifluorododecyl; bare Cu(111); 4.55 molecules per nm²", "what_changes": "the head", "about": "These values are gathered from the members' own records, and the series may have further members that aren't given here. A pair of members is compared in the methods that have both. The methods disagree on it if two put it in opposite orders, each by more than any stated margin, and it's otherwise too close to tell if one is within that margin. Signs are counted likewise. A percentage is null where the mean size is within the margin. Agreement between methods doesn't show that they're right.", "quantities": [{"quantity": "the energy of the equation, per molecule, in eV", "methods_and_checks": ["Plane-wave PAW DFT in VASP 6.6.1, at 0 K with no vibrations. rev-vdW-DF2 relaxed the structures, and r²SCAN+rVV10, optB88-vdW and BEEF-vdW are single points on those. These calculations missed our marks against measured monolayers, as their changes of work function are off by 69 to 87%, mostly too negative, and their energies are unchecked. A second, harder search of 55 random layers found a packing over 0.1 eV lower for 3 of them, by up to 0.3 eV (16%). It moved their changes of work function, which depend strongly on the packing, by about 0.14 eV (12%) on average, and by up to 1.6 eV."], "members": [{"member": "R–COOH → RCOO* + ½ H₂", "rev-vdW-DF2": -1.57, "r²SCAN+rVV10": -1.85, "optB88-vdW": -2.14, "BEEF-vdW": -1.12}, {"member": "R–PO(OH)₂ → RPO₃H* + ½ H₂", "rev-vdW-DF2": -2.27, "r²SCAN+rVV10": -2.62, "optB88-vdW": -2.87, "BEEF-vdW": -1.62}, {"member": "R–SH → RS* + ½ H₂", "rev-vdW-DF2": -2.1, "r²SCAN+rVV10": -2.36, "optB88-vdW": -2.54, "BEEF-vdW": -1.51}], "agreement": {"margin": 0.1, "all methods": {"on_each_member's_sign": {"agree": 3, "disagree": 0}, "on_each_pair's_order": {"agree": 3, "disagree": 0}}, "r²SCAN+rVV10 against rev-vdW-DF2": {"on_each_member's_sign": {"agree": 3, "disagree": 0}, "on_each_pair's_order": {"agree": 3, "disagree": 0}, "mean_difference": -0.297, "mean_absolute_difference_as_percent_of_the_mean_size": 15.0, "mean_absolute_difference_in_changes_between_members_as_percent_of_their_mean_size": 12.9}, "optB88-vdW against rev-vdW-DF2": {"on_each_member's_sign": {"agree": 3, "disagree": 0}, "on_each_pair's_order": {"agree": 3, "disagree": 0}, "mean_difference": -0.537, "mean_absolute_difference_as_percent_of_the_mean_size": 27.1, "mean_absolute_difference_in_changes_between_members_as_percent_of_their_mean_size": 22.9}, "BEEF-vdW against rev-vdW-DF2": {"on_each_member's_sign": {"agree": 3, "disagree": 0}, "on_each_pair's_order": {"agree": 3, "disagree": 0}, "mean_difference": 0.563, "mean_absolute_difference_as_percent_of_the_mean_size": 28.5, "mean_absolute_difference_in_changes_between_members_as_percent_of_their_mean_size": 28.6}}}, {"quantity": "the change of work function, in eV", "methods_and_checks": ["Plane-wave PAW DFT in VASP 6.6.1, at 0 K with no vibrations. rev-vdW-DF2 relaxed the structures, and r²SCAN+rVV10, optB88-vdW and BEEF-vdW are single points on those. These calculations missed our marks against measured monolayers, as their changes of work function are off by 69 to 87%, mostly too negative, and their energies are unchecked. A second, harder search of 55 random layers found a packing over 0.1 eV lower for 3 of them, by up to 0.3 eV (16%). It moved their changes of work function, which depend strongly on the packing, by about 0.14 eV (12%) on average, and by up to 1.6 eV."], "members": [{"member": "R–COOH → RCOO* + ½ H₂", "rev-vdW-DF2": 0.29, "r²SCAN+rVV10": 0.25, "optB88-vdW": 0.36, "BEEF-vdW": 0.49}, {"member": "R–PO(OH)₂ → RPO₃H* + ½ H₂", "rev-vdW-DF2": -0.11, "r²SCAN+rVV10": -0.14, "optB88-vdW": -0.07, "BEEF-vdW": 0.08}, {"member": "R–SH → RS* + ½ H₂", "rev-vdW-DF2": 0.09, "r²SCAN+rVV10": 0.06, "optB88-vdW": 0.12, "BEEF-vdW": 0.27}], "agreement": {"margin": 0.3, "all methods": {"on_each_member's_sign": {"agree": 0, "disagree": 0, "too_close_to_tell": 3}, "on_each_pair's_order": {"agree": 1, "disagree": 0, "too_close_to_tell": 2}}, "r²SCAN+rVV10 against rev-vdW-DF2": {"on_each_member's_sign": {"agree": 0, "disagree": 0, "too_close_to_tell": 3}, "on_each_pair's_order": {"agree": 1, "disagree": 0, "too_close_to_tell": 2}, "mean_difference": -0.0333, "mean_absolute_difference_as_percent_of_the_mean_size": null, "mean_absolute_difference_in_changes_between_members_as_percent_of_their_mean_size": null}, "optB88-vdW against rev-vdW-DF2": {"on_each_member's_sign": {"agree": 0, "disagree": 0, "too_close_to_tell": 3}, "on_each_pair's_order": {"agree": 1, "disagree": 0, "too_close_to_tell": 2}, "mean_difference": 0.0467, "mean_absolute_difference_as_percent_of_the_mean_size": null, "mean_absolute_difference_in_changes_between_members_as_percent_of_their_mean_size": null}, "BEEF-vdW against rev-vdW-DF2": {"on_each_member's_sign": {"agree": 0, "disagree": 0, "too_close_to_tell": 3}, "on_each_pair's_order": {"agree": 1, "disagree": 0, "too_close_to_tell": 2}, "mean_difference": 0.19, "mean_absolute_difference_as_percent_of_the_mean_size": null, "mean_absolute_difference_in_changes_between_members_as_percent_of_their_mean_size": null}}}]}